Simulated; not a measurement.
{"formula": "NaAc2TaO6", "space_group": "P2_1/c", "property": "Bader charges", "method": {"name": "r²SCAN, with Bader's analysis of the density", "program": "our DFT code", "known_error": "In our tests on over 100 crystals, our DFT code's and VASP's mean charges of an element differed by 0.01 e in the median, and by about 0.3 e at most, in perchlorates, where our DFT code's match a calculation with all the electrons."}, "notes": ["A Bader charge is not an oxidation state: in a salt it's usually smaller, and in an alloy it also counts how the atoms share the space.", "Our own script averages the atoms' charges, and gives any maximum of the density on a bond between two like atoms of a non-metal or metalloid to those atoms.", "The values leave out spin–orbit coupling.", "The remaining notes are on the crystal's structure and ground state.", "In a wide-gap oxide of Ti, V, Nb, Ta, Mo or W, the gap in r²SCAN is typically 0 to 15% below the measured edge of absorption, by our tests."], "structure": {"cell": {"a": 5.834, "b": 6.024, "c": 10.107, "beta": 124.97}, "sites": [["Na", "2a", 0, 0, 0], ["Ac", "4e", 0.2369, 0.0511, 0.7479], ["Ta", "2d", 0.5, 0, 0.5], ["O", "4e", 0.1772, 0.181, 0.4549], ["O", "4e", 0.2666, 0.726, 0.4437], ["O", "4e", 0.3672, 0.0374, 0.2707]], "relaxed_in": "r²SCAN", "starting_structure": "a guess, made by putting other elements into another crystal's structure, and relaxing or resizing it with learned potentials"}, "values": {"mean_charges_e": {"Na": 0.87, "Ac": 2.29, "Ta": 2.96, "O": -1.4}, "mean_basin_volumes_Å3": {"Na": 7.4, "Ac": 21.4, "Ta": 8.8, "O": 14.4}}, "ground_state": {"method": "r²SCAN", "program": "our DFT code", "energy_above_hull_meV_per_atom": 0, "magnetic_order": "none"}, "run_times": {"this_property": ["Our DFT code, r²SCAN single point with Bader charges (20 atoms, 140 k-points): 19 s on 16 vCPUs (Intel Xeon)."]}}